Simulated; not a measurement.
{"formula": "K2LiPO4", "space_group": "C2/m", "property": "elastic stiffness", "method": {"name": "r²SCAN, from the stresses under strains of about 1% with the atoms relaxed, at 0 K", "program": "dft", "known_error": "In our tests of r²SCAN on semiconductors and insulators without moments, the bulk modulus was typically 6% from the measured one (167 crystals), and the shear modulus 4%, mostly too high (57)."}, "notes": ["The constants are the independent ones, in Voigt's notation, with x along a and y in the plane of a and b.", "The first three moduli are a polycrystal's, as Hill's means of Reuss's and Voigt's bounds, and they give the sound speeds and the Debye temperature. The hydrostatic bulk modulus is a single crystal's, in the limit of zero pressure. The minimum conductivity is Cahill's estimate of what vibrations alone would carry in the same solid fully disordered, at high temperature, and isn't the crystal's.", "An elastically stable crystal can still have unstable vibrations.", "The remaining notes are on the crystal's structure and ground state.", "The gap in r²SCAN is typically 20 to 30% too narrow, by our tests."], "structure": {"cell": {"a": 8.097, "b": 7.445, "c": 7.279, "beta": 90.08}, "sites": [["K", "4g", 0, 0.2189, 0], ["K", "4i", 0.2985, 0, 0.3152], ["Li", "4h", 0, 0.1847, 0.5], ["P", "4i", 0.285, 0, 0.7381], ["O", "4i", 0.1085, 0, 0.6546], ["O", "4i", 0.2744, 0, 0.9499], ["O", "8j", 0.1216, 0.3307, 0.3282]], "relaxed_in": "r²SCAN", "starting_structure": "a guess, made by putting other elements into another crystal's structure, and relaxing or resizing it with learned potentials"}, "values": {"bulk_modulus_GPa": 49.8, "shear_modulus_GPa": 26.4, "young_modulus_GPa": 67.2, "poisson_ratio": 0.28, "elastically_stable": true, "elastic_constants_GPa": {"C11": 66.0, "C12": 47.1, "C13": 30.3, "C22": 84.5, "C23": 24.9, "C33": 95.3, "C44": 20.9, "C55": 37.8, "C66": 39.5, "C15": 2.0, "C25": -2.3, "C35": 5.1, "C46": -8.3}, "density_g_per_cm3": 2.73, "hydrostatic_bulk_modulus_GPa": 49.6, "bulk_modulus_bounds_GPa": [49.6, 50.0], "shear_modulus_bounds_GPa": [23.5, 29.2], "universal_anisotropy_index": 1.2, "bulk_over_shear_modulus": 1.89, "young_moduli_along_x_y_z_GPa": [36.6, 50.4, 80.7], "linear_compressibilities_along_x_y_z_per_TPa": [8.54, 5.14, 6.49], "longitudinal_sound_speed_km_per_s": 5.58, "transverse_sound_speed_km_per_s": 3.11, "mean_sound_speed_km_per_s": 3.46, "debye_temperature_K": 431, "minimum_lattice_thermal_conductivity_W_per_m_K": 1.1}, "ground_state": {"method": "r²SCAN", "program": "dft", "energy_above_hull_meV_per_atom": 0, "magnetic_order": "none"}, "run_times": {"this_property": ["r²SCAN relaxation in a fixed cell for the elastic constants, 9 runs (16 atoms, 96 k-points): from 4 s (2 steps) to 32 s (5 steps) on 16 vCPUs, summing to 2.7 min."]}}